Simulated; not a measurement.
{"reaction": "ScBr3 + SiH3 → ScBr2 + SiH3Br", "what": "Abstraction in the gas: SiH3 takes Br from Sc.", "about": "One reaction of two uncharged molecules in the gas. The first is a precursor for atomic layer or chemical vapour deposition, a fragment of one or the product of its earlier exchanges, and the other a co-reactant, etchant, by-product or radical that it may meet. Such reactions run where doses overlap, and are only analogues of those on a surface. The reaction was listed by rule, so the same pair may react faster in another way, and its molecules may never have been made. Each is taken as a monomer, though some, such as BH3 and many of Al's, dimerise. Formulas show which atoms are joined, and no multiple bonds.", "method": {"program": "PySCF 2.15.1, in Gaussian basis sets with density fitting. Elements beyond Kr have scalar-relativistic core potentials, and lighter ones no relativity.", "search": "The learned potential OrbMol-v2 searched each molecule's shapes, conformers and spins. It sought the path from random guesses with the bonds half made, and by drawing the free molecules together, and followed each saddle down on both sides. Isomers of one complex are taken to interconvert freely.", "structures": "The lowest few forms of each molecule and the lowest path's saddles were relaxed in ωB97X-D3(BJ), in def2-TZVP with def2-SVP on C and H. So were that path's intermediates, and the reactants' complex and the deepest one where the potential binds them by over 34 kJ/mol, in one whole spin. That functional also gave the harmonic vibrations (by finite differences), the dipoles, the Mayer bond orders and the Hirshfeld charges, whose free atoms are spherical, spin-restricted Hartree–Fock ones.", "energies": "Single points on those structures in def2-TZVPD, with no counterpoise correction. ωB97M-V is the main method, and each molecule has the spin that is lowest in it. Open shells are unrestricted, and so is a singlet saddle, pair's complex or molecule with a partly filled d shell, where ωB97X-D3(BJ) finds that lower. Those states were tested for stability only in that functional, from which the others start. The d⁰ molecules of Cr, Ru and Os were tested too, unless a doubt says otherwise, but are taken as open shells only where all four functionals prefer that by 8 kJ/mol or more, since exact exchange favours it. Other singlet molecules are restricted and untested. r²SCAN has no exact exchange, and usually puts barriers too low. Spin–orbit coupling is left out, but for the levels of free O, OH and halogen atoms, which are from separate first-order PBE0 runs in our DFT code.", "CCSD(T)": "On restricted Hartree–Fock orbitals with a frozen core, in def2-TZVPP, plus MP2's change on going to def2-QZVPP. It isn't extrapolated to a complete basis. Transition metals' outer s and p shells, and the d shells of Ga to Br and In to I, are correlated in these valence bases with no counterpoise correction, which overbinds their saddles and complexes (by up to 26 kJ/mol, or 39%, in a few tests in MP2).", "thermal_terms": "Ideal gases at 1 bar, of rigid rotors with unscaled harmonic vibrations, each in one conformer. The entropy of modes under about 100 cm⁻¹ is damped by Grimme's formula. All the methods share these terms.", "rates": "Transition-state theory from the free reactants over each saddle, with Eckart's tunnelling. That is in series with their meeting, as hard spheres 5 Å across, and with the products' parting, by detailed balance with such a meeting (or for a single product, with its falling apart at kT/h). They're forward rates, in the limit of high pressure, with any complex in a steady state. An error of 10 kJ/mol changes one eightfold at 300 °C. The shared entropies' error can be tenfold too, and isn't in the spread."}, "known_errors": ["Against measurements on small molecules, ωB97M-V missed three of our five marks. Its reaction enthalpies are off by 7 kJ/mol on average (8%) in 27 cases with no transition metal, which passed, and by 20 (24%) in 14 with one, which missed. Its 16 rates of abstraction are off threefold on average, which passed. Its 12 other rates are off twentyfold, and their changes between like cases by 106%, which missed. The worst are its only two of transition metals: Ti(NMe2)4 with NH3 is ten million times too slow, for no known reason, and Fe(CO)4 with H2, which changes spin, 20,000 times too fast. Its 20 activation energies are off by 7 kJ/mol (42%), which missed. In that order CCSD(T), which lacks that Ti case, is off by 6%, 16%, elevenfold, eightfold and 21%. Four more cases have no calculated rate. Nearly all the rates are of silanes and germanes, and none is of Mo, W, Ru, Rh or Ir, nor of an exchange between centres, a silylation, an addition to an oxo or a transfer of O.", "In 47 random cases with a rate, most of them small, a separate search from other random starts gave one over ten times higher in 1 (2%), by 300,000 times, and over ten times lower in 2.", "DFT refines only the potential's lowest saddle for a stage, unless that fails. "], "molecules": {"ScBr3": {"spin": "singlet", "reacting_bonds": ["Sc–Br 2.41 Å, order 1.12"], "charges_e": ["Sc +0.59"], "dipole_D": 0.01, "symmetry_number": 6}, "SiH3": {"spin": "doublet", "dipole_D": 0.01, "symmetry_number": 3}, "ScBr2": {"spin": "doublet", "charges_e": ["Sc +0.60"], "dipole_D": 0.17, "symmetry_number": 2}, "SiH3Br": {"spin": "singlet", "reacting_bonds": ["Si–Br 2.21 Å, order 1.13"], "charges_e": ["Si +0.31"], "dipole_D": 1.37, "symmetry_number": 3}}, "reaction_enthalpy_at_298_K_kJ_mol": {"ωB97M-V": 18.2, "PW6B95-D3(BJ)": 37.8, "PBE0-D3(BJ)": 45.8, "r²SCAN-D4": 74.9, "CCSD(T)": 60.6, "range": "56.7 kJ/mol, 119% of their mean size", "signs": "agree"}, "of_which_zero_point_kJ_mol": 8.8, "reaction_entropy_at_298_K_J_mol_K": -3.8, "ωB97M-V_reaction_free_energy_at_1_bar_kJ_mol": {"100 °C": 19.4, "200 °C": 19.6, "300 °C": 19.7, "400 °C": 19.8}, "paths": [{"whole_spin": "doublet", "tries": 264, "path": "The lowest found. A lower one may exist.", "stages": [{"saddle_between": "the reactants' complex and the products' complex, by descents in DFT", "imaginary_mode_cm-1": "214i", "enthalpy_over_the_free_reactants_at_298_K_kJ_mol": {"ωB97M-V": -36.7, "PW6B95-D3(BJ)": -40.7, "PBE0-D3(BJ)": -40.4, "r²SCAN-D4": -32.8, "CCSD(T)": -20.4, "range": "20.3 kJ/mol, 59% of their mean size", "signs": "agree"}, "of_which_zero_point_kJ_mol": 7.0, "entropy_at_298_K_J_mol_K": -149.3, "parting": ["Sc–Br 2.62 Å, order 0.58"], "forming": ["Si–Br 2.47 Å, order 0.66"], "other_bonds_between_the_two": ["Sc–Si 2.60 Å, order 0.58", "Sc–H 2.30 Å, order 0.19"], "charge_on_the_first_reactants_atoms_e": -0.17, "spin_on_them": 0.67, "structure_Å": "Sc 0.00 0.00 0.00; Br -2.20 -0.62 -1.29; Br 1.68 -1.76 -0.28; Br -0.07 2.32 0.78; Si -2.03 -1.18 1.11; H -0.78 -0.86 1.98; H -3.17 -0.43 1.66; H -2.20 -2.64 1.08"}], "lowest_complexes_found": [{"what": "the reactants' complex", "enthalpy_over_the_free_reactants_at_298_K_kJ_mol": {"ωB97M-V": -47.7, "PW6B95-D3(BJ)": -56.8, "PBE0-D3(BJ)": -57.9, "r²SCAN-D4": -53.1, "range": "10.2 kJ/mol, 19% of their mean size", "signs": "agree"}, "entropy_at_298_K_J_mol_K": -129.1, "parting": ["Sc–Br 2.47 Å, order 0.88"], "forming": ["Si–Br 2.93 Å, order 0.26"], "other_bonds_between_the_two": ["Sc–Si 2.79 Å, order 0.48"], "charge_on_the_first_reactants_atoms_e": -0.13, "spin_on_them": 0.46}]}], "rates": {"°C": [100, 200, 300, 400], "log10_rate_constant_cm3_per_molecule_and_s": {"ωB97M-V": [-12.3, -11.7, -11.4, -11.3], "PW6B95-D3(BJ)": [-15.0, -13.9, -13.1, -12.5], "PBE0-D3(BJ)": [-16.2, -14.7, -13.8, -13.1], "r²SCAN-D4": [-20.2, -18.0, -16.5, -15.4], "CCSD(T)": [-18.2, -16.4, -15.1, -14.3], "range": [7.9, 6.3, 5.1, 4.1]}, "ωB97M-V_log10_chance_per_collision": [-2.9, -2.4, -2.1, -2.0], "ωB97M-V_limited_at_300_°C_by": "the products' parting, so this is only a ceiling, and the need to line up can make the real rate far lower", "ωB97M-V_tunnelling_factor_at_the_highest_saddle": [1.0, 1.0, 1.0, 1.0]}, "doubts": ["Some of these results are doubtful; see the notes after them."], "notes_on_the_results": {"doubts": ["Its highest saddle lies below the free reactants in electronic energy, where transition-state theory overstates the rate. No barrier was sought on the way into the complex before it."]}, "run_times": ["search over shapes, conformers and spins, with the learned potential OrbMol-v2, 4 runs (3 to 5 atoms): 12 to 17 s each on 4 vCPUs (AMD EPYC, Intel Xeon).", "ωB97X-D3(BJ) relaxations and vibrations, and single points in four functionals, in PySCF (4 atoms): 132 s on 8 vCPUs (AMD EPYC).", "ωB97X-D3(BJ) relaxations and vibrations, and single points in four functionals, in PySCF, 2 runs (4 to 5 atoms): 22 to 60 s each on 4 vCPUs (AMD EPYC).", "ωB97X-D3(BJ) relaxations and vibrations, and single points in four functionals, in PySCF (3 atoms): 122 s on 16 vCPUs (AMD EPYC).", "search for a reaction's path, with the learned potential OrbMol-v2, 2 runs (8 atoms): 146 to 258 s each on 16 vCPUs (AMD EPYC).", "ωB97X-D3(BJ) saddle search and vibrations, and single points in four functionals, in PySCF (8 atoms): 3,015 s on 8 vCPUs (AMD EPYC).", "ωB97X-D3(BJ) relaxation of a complex, its vibrations, and single points in four functionals, in PySCF (8 atoms): 1,340 s on 8 vCPUs (AMD EPYC).", "CCSD(T) in a triple-zeta basis, and MP2 in that and a quadruple-zeta one, in PySCF (8 atoms): 7,709 s on 32 vCPUs (AMD EPYC).", "CCSD(T) in a triple-zeta basis, and MP2 in that and a quadruple-zeta one, in PySCF, 2 runs (3 to 4 atoms): 346 to 535 s each on 8 vCPUs (AMD EPYC).", "CCSD(T) in a triple-zeta basis, and MP2 in that and a quadruple-zeta one, in PySCF, 2 runs (4 to 5 atoms): 16 to 31 s each on 4 vCPUs (AMD EPYC)."]}